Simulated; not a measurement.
{"material": "amorphous Ge₃₈Si₁₄Se₃₃.₁S₁₄.₉", "family": "chalcogenide glasses", "design": {"Ge": 38, "As": 0, "Sb": 0, "Si": 14, "Ga": 0, "chalcogens": {"Se": 69, "S": 31}}, "nominal_atomic_percent": {"Ge": 38, "Si": 14, "Se": 33.12, "S": 14.88}, "method": "One small cell of this glass, which a learned potential quenched from the melt. r²SCAN-D3 in the DFT code relaxed the atoms without spin, in a cell whose volume the potential had set, and HSE06 was run on the result. A gap lies between a cell's highest filled and lowest empty levels at Γ. The gap without tail states leaves about four orbitals per hundred atoms out of each band. The formation energy is from the elements' crystals, with no correction. The quench is many orders of magnitude faster than any real melt's, and the glass has no hydrogen or pores, so a deposited film may be denser or lighter. This composition may crystallise or unmix when it is really melted. In tests r²SCAN-D3 lowered the potential's resting cells by 20 to 75 meV/atom, so the potential's structures are approximate.", "check_against_measurements": "None of these values has been checked against measurements.", "atoms_in_the_cell": {"Ge": 31, "S": 12, "Se": 27, "Si": 11}, "shows_crystalline_order": false, "formation_energy_ev_per_atom": -0.189, "r2scan_gap_ev": 0.664, "r2scan_gap_without_tail_states_ev": 1.573, "hse06_gap_ev": 0.978, "hse06_gap_without_tail_states_ev": 1.957, "relaxation": {"converged": true, "steps": 26, "energy_change_ev": -3.468, "largest_force_left_ev_per_angstrom": 0.044}, "structure_from_the_learned_potential": {"cubic_cell_side_angstrom": 13.034, "positions_angstrom": {"Ge": [[3.812, 8.051, 4.667], [1.973, 9.351, 7.414], [4.831, 10.961, 10.971], [7.593, 3.32, 11.813], [5.241, 6.539, 7.692], [5.043, 6.713, 0.538], [2.351, 2.237, 11.475], [6.992, 0.94, 11.217], [1.732, 5.114, 6.166], [8.849, 2.95, 3.268], [6.832, 8.546, 0.504], [9.33, 6.947, 3.031], [6.596, 9.559, 2.792], [6.053, 5.419, 4.591], [10.053, 12.876, 6.167], [3.571, 4.613, 7.72], [6.975, 2.471, 7.134], [4.445, 2.305, 7.12], [12.561, 6.156, 2.807], [3.384, 9.33, 9.596], [7.503, 0.246, 1.218], [11.837, 7.215, 9.238], [3.653, 6.392, 11.367], [8.606, 6.836, 0.748], [9.652, 6.434, 10.393], [8.299, 1.488, 5.251], [7.578, 0.748, 8.815], [7.145, 10.105, 11.551], [8.072, 11.626, 3.122], [6.942, 5.041, 0.519], [2.581, 4.467, 10.035]], "S": [[11.7, 2.986, 6.941], [6.632, 11.813, 8.166], [0.765, 3.311, 3.007], [3.166, 3.006, 0.473], [0.82, 11.436, 11.922], [11.689, 11.638, 1.618], [2.65, 11.207, 6.213], [5.029, 8.453, 6.502], [1.126, 9.106, 1.596], [11.206, 9.041, 12.534], [1.286, 0.894, 7.972], [4.961, 7.6, 9.805]], "Se": [[4.044, 10.485, 0.187], [1.804, 8.19, 11.194], [8.392, 12.152, 12.175], [11.322, 6.514, 6.982], [4.295, 9.992, 3.39], [5.921, 4.142, 10.221], [8.737, 9.418, 9.799], [12.218, 5.562, 0.391], [12.511, 12.932, 5.227], [12.933, 1.649, 12.999], [11.208, 8.53, 3.254], [7.678, 6.224, 7.636], [0.091, 4.943, 9.7], [2.051, 12.92, 2.144], [9.965, 12.989, 8.702], [12.919, 10.415, 8.089], [9.433, 1.767, 1.29], [1.552, 7.702, 5.45], [10.328, 4.9, 3.776], [4.152, 6.195, 3.172], [9.462, 3.875, 10.05], [4.665, 0.379, 11.064], [3.847, 2.201, 4.749], [9.407, 10.529, 6.196], [7.489, 7.752, 4.318], [6.596, 0.032, 4.388], [6.662, 3.833, 2.638]], "Si": [[1.601, 2.019, 1.494], [0.887, 12.082, 6.926], [10.638, 6.952, 12.613], [0.356, 12.538, 0.656], [12.081, 9.545, 1.377], [1.92, 9.846, 12.801], [7.599, 4.218, 8.658], [0.306, 1.8, 6.297], [12.753, 4.81, 7.416], [8.616, 11.074, 8.252], [1.753, 3.056, 4.903]]}}, "structure_relaxed_by_dft": {"cubic_cell_side_angstrom": 13.034, "positions_angstrom": {"Ge": [[4.083, 7.91, 4.891], [1.4, 9.149, 7.45], [4.63, 10.967, 11.064], [7.885, 3.295, 11.926], [5.132, 6.762, 7.892], [4.834, 6.657, 0.772], [2.272, 2.227, 11.116], [6.7, 1.061, 11.519], [1.908, 5.224, 6.051], [8.924, 2.915, 3.379], [6.787, 8.339, 0.391], [9.361, 6.814, 2.726], [6.826, 9.457, 2.773], [7.176, 5.483, 5.148], [10.306, 12.949, 6.585], [3.749, 4.719, 7.613], [6.981, 2.675, 7.108], [4.444, 2.313, 7.047], [12.644, 5.786, 2.706], [3.253, 9.413, 9.487], [6.805, 1.167, 1.724], [12.204, 7.356, 9.142], [3.769, 6.394, 11.436], [8.524, 6.578, 0.452], [9.955, 6.622, 10.082], [8.465, 1.49, 5.45], [7.106, 1.026, 8.993], [6.973, 10.248, 11.627], [8.453, 11.415, 3.754], [6.702, 4.841, 0.494], [2.792, 4.534, 9.904]], "S": [[11.856, 3.106, 6.535], [6.088, 12.155, 8.134], [0.729, 3.197, 2.955], [2.764, 3.214, 0.15], [0.823, 11.279, 11.896], [11.709, 11.422, 1.629], [2.48, 10.912, 6.233], [4.931, 8.706, 6.805], [1.071, 8.88, 1.532], [11.065, 8.841, 12.485], [1.263, 0.877, 7.827], [4.978, 7.777, 9.96]], "Se": [[4.022, 10.202, 0.26], [1.793, 8.049, 11.154], [7.98, 12.236, 12.482], [11.468, 6.65, 6.796], [4.489, 9.709, 3.471], [6.241, 4.381, 10.298], [8.254, 9.533, 9.663], [12.298, 5.373, 0.304], [12.952, 0.032, 4.847], [12.616, 1.441, 0.076], [11.312, 8.243, 3.165], [7.523, 6.495, 7.564], [0.252, 4.901, 9.503], [2.161, 12.956, 1.883], [9.376, 0.027, 9.012], [12.564, 10.707, 7.968], [9.265, 1.524, 1.518], [1.741, 7.409, 4.971], [10.366, 4.887, 3.861], [4.842, 5.748, 4.47], [9.876, 4.216, 9.409], [4.389, 0.326, 11.529], [3.969, 2.196, 4.561], [9.005, 10.722, 6.26], [7.918, 7.851, 4.365], [6.787, 0.151, 4.25], [6.712, 3.662, 2.731]], "Si": [[1.453, 2.008, 1.29], [0.836, 12.087, 6.74], [10.659, 6.659, 12.388], [0.322, 12.39, 0.637], [12.02, 9.329, 1.258], [1.92, 9.664, 12.784], [7.783, 4.4, 8.588], [0.514, 1.858, 6.077], [12.842, 4.934, 7.187], [8.016, 11.312, 8.29], [1.965, 3.162, 4.772]]}}, "run_times": ["a learned potential's quench at 0.5 K/ps in LAMMPS, 4 melts to a run, 4 runs (399 to 401 atoms): 5,568 to 5,772 s each on 4 vCPUs (AMD EPYC).", "a learned potential's quench of 6 small cells in LAMMPS (79 atoms): 289 s on 4 vCPUs (AMD EPYC).", "r²SCAN-D3 relaxation, 6 runs (79 to 82 atoms): 164 to 443 s each on 16 vCPUs (AMD EPYC, Intel Xeon).", "r²SCAN-D3 single point, 6 runs (79 to 82 atoms): 8 to 26 s each on 16 vCPUs (AMD EPYC, Intel Xeon).", "HSE06 single point, 6 runs (79 to 82 atoms): 25 to 84 s each on 16 vCPUs (AMD EPYC, Intel Xeon)."]}